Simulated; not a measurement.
{"formula": "ZrS2I2", "space_group": "C2/m", "property": "core-level binding energy in X-ray photoemission", "of": {"line": "Zr 3d5/2"}, "method": {"name": "HSE06 without the valence electrons' spin–orbit coupling, with a core electron taken out of one atom in a supercell of 50 atoms, and the valence electrons relaxed (ΔSCF)", "program": "dft", "known_error": "In our tests without moments, this calculation in HSE06 put 15 measured lines of elements past Ti too low by 0.4 to 2.8 eV, so only differences between one element's crystals should be set against measurements."}, "notes": ["The hole leaves the supercell charged. The DFT code adds 0.33 eV for its periodic images, with the electrons' permittivity of 4.3 to 6.2 that it gives in r²SCAN.", "Counted from the valence band's top, an energy tells as much of that top as of the atom's charge, and a spectrum that is counted from the Fermi level would lie higher.", "If the valence band's top is mainly of the p states of I, spin–orbit coupling would raise it, and the energy with it, by tenths of an eV.", "The energies are the calculation's own, with no measured line to set their scale. In the supercell, the DFT code's search for a lower state of the electrons was off. Satellites, vibrations and surfaces are left out.", "The remaining notes are on the crystal's structure and ground state.", "The gap in r²SCAN+rVV10 is typically 20 to 30% too narrow, by our tests.", "With spin–orbit coupling a gap in r²SCAN+rVV10 is usually too narrow, so it needn't be nearer the real one than the gap without."], "values": {"binding_energy_from_the_valence_band_top_eV": 178.87, "counted_from": "the valence band's top"}, "structure": {"cell": {"a": 7.287, "b": 12.346, "c": 7.468, "beta": 110.29}, "sites": [["Zr", "4g", 0, 0.1364, 0], ["S", "4i", 0.1215, 0, 0.2853], ["S", "4i", 0.2883, 0, 0.1116], ["I", "8j", 0.2401, 0.1991, 0.7542]], "relaxed_in": "r²SCAN+rVV10", "starting_structure": "a guess, made by putting other elements into a structure that a learned potential had relaxed, and scaling its cell"}, "ground_state": {"method": "r²SCAN+rVV10", "program": "dft", "energy_above_hull_meV_per_atom": 12, "magnetic_order": "none"}, "notes_on_the_results": {"notes": ["The same calculation in plain r²SCAN gives 180.44 eV. Part of that difference is the core's own, and alike in all of the element's crystals."]}, "run_times": {"this_property": ["HSE06 single point (10 atoms, 30 k-points): 21 s on 16 vCPUs (Intel Xeon).", "r²SCAN DFPT permittivity and Born charges with their ground state (10 atoms, 63 k-points, further k-points of its own for the field's response): 29 s on 16 vCPUs (Intel Xeon).", "pydefect, image-charge correction: 2 s on 4 vCPUs (AMD EPYC).", "HSE06 ΔSCF core-level binding energy from a ground state and a spin-polarised core-hole run (50 atoms, 6 k-points): 16 min on 32 vCPUs (AMD EPYC).", "r²SCAN+rVV10 single point (10 atoms, 30 k-points): 9 s on 4 vCPUs (Intel Xeon).", "r²SCAN single point (10 atoms, 30 k-points): 5 s on 4 vCPUs (AMD EPYC).", "r²SCAN ΔSCF core-level binding energy from a ground state and a spin-polarised core-hole run (50 atoms, 6 k-points): 3.6 min on 16 vCPUs (Intel Xeon).", "Together these used 9.7 vCPU-hours."]}}